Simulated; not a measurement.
{"reaction": "WH2Cp2 + Si2H6 → WH(SiH3)Cp2 + SiH4", "what": "Silylation in the gas: H on W changes places with SiH3 on the Si of Si2H6.", "abbreviations": {"Cp": "cyclopentadienyl, C5H5"}, "about": "One reaction of two uncharged molecules in the gas. The first is a precursor for atomic layer or chemical vapour deposition, a fragment of one or the product of its earlier exchanges, and the other a co-reactant, etchant, by-product or radical that it may meet. Such reactions run where doses overlap, and are only analogues of those on a surface. The reaction was listed by rule, so the same pair may react faster in another way, and its molecules may never have been made. Each is taken as a monomer, though some, such as BH3 and many of Al's, dimerise. Formulas show which atoms are joined, and no multiple bonds.", "method": {"program": "PySCF 2.15.1, in Gaussian basis sets with density fitting. Elements beyond Kr have scalar-relativistic core potentials, and lighter ones no relativity.", "search": "The learned potential OrbMol-v2 searched each molecule's shapes, conformers and spins. It sought the path from random guesses with the bonds half made, and by drawing the free molecules together, and followed each saddle down on both sides. Isomers of one complex are taken to interconvert freely.", "structures": "The lowest few forms of each molecule and the lowest path's saddles were relaxed in ωB97X-D3(BJ), in def2-TZVP with def2-SVP on C and H. So were that path's intermediates, and the reactants' complex and the deepest one where the potential binds them by over 34 kJ/mol, in one whole spin. That functional also gave the harmonic vibrations (by finite differences), the dipoles, the Mayer bond orders and the Hirshfeld charges, whose free atoms are spherical, spin-restricted Hartree–Fock ones.", "energies": "Single points on those structures in def2-TZVPD, with no counterpoise correction. ωB97M-V is the main method, and each molecule has the spin that is lowest in it. Open shells are unrestricted, and so is a singlet saddle, pair's complex or molecule with a partly filled d shell, where ωB97X-D3(BJ) finds that lower. Those states were tested for stability only in that functional, from which the others start. The d⁰ molecules of Cr, Ru and Os were tested too, unless a doubt says otherwise, but are taken as open shells only where all four functionals prefer that by 8 kJ/mol or more, since exact exchange favours it. Other singlet molecules are restricted and untested. r²SCAN has no exact exchange, and usually puts barriers too low. Spin–orbit coupling is left out, but for the levels of free O, OH and halogen atoms, which are from separate first-order PBE0 runs in our DFT code.", "thermal_terms": "Ideal gases at 1 bar, of rigid rotors with unscaled harmonic vibrations, each in one conformer. The entropy of modes under about 100 cm⁻¹ is damped by Grimme's formula. All the methods share these terms.", "rates": "Transition-state theory from the free reactants over each saddle, with Eckart's tunnelling. That is in series with their meeting, as hard spheres 5 Å across, and with the products' parting, by detailed balance with such a meeting (or for a single product, with its falling apart at kT/h). They're forward rates, in the limit of high pressure, with any complex in a steady state. An error of 10 kJ/mol changes one eightfold at 300 °C. The shared entropies' error can be tenfold too, and isn't in the spread."}, "known_errors": ["Against measurements on small molecules, ωB97M-V missed three of our five marks. Its reaction enthalpies are off by 7 kJ/mol on average (8%) in 27 cases with no transition metal, which passed, and by 20 (24%) in 14 with one, which missed. Its 16 rates of abstraction are off threefold on average, which passed. Its 12 other rates are off twentyfold, and their changes between like cases by 106%, which missed. The worst are its only two of transition metals: Ti(NMe2)4 with NH3 is ten million times too slow, for no known reason, and Fe(CO)4 with H2, which changes spin, 20,000 times too fast. Its 20 activation energies are off by 7 kJ/mol (42%), which missed. In that order CCSD(T), which lacks that Ti case, is off by 6%, 16%, elevenfold, eightfold and 21%. Four more cases have no calculated rate. Nearly all the rates are of silanes and germanes, and none is of Mo, W, Ru, Rh or Ir, nor of an exchange between centres, a silylation, an addition to an oxo or a transfer of O.", "In 47 random cases with a rate, most of them small, a separate search from other random starts gave one over ten times higher in 1 (2%), by 300,000 times, and over ten times lower in 2.", "DFT refines only the potential's lowest saddle for a stage, unless that fails. "], "molecules": {"WH2Cp2": {"spin": "singlet", "reacting_bonds": ["W–H 1.70 Å, order 0.90"], "charges_e": ["W +0.17"], "dipole_D": 1.55, "symmetry_number": 2}, "Si2H6": {"spin": "singlet", "reacting_bonds": ["Si–Si 2.33 Å, order 0.95"], "charges_e": ["Si +0.20"], "dipole_D": 0.0, "symmetry_number": 6}, "WH(SiH3)Cp2": {"spin": "singlet", "reacting_bonds": ["W–Si 2.52 Å, order 0.95"], "charges_e": ["W +0.15"], "dipole_D": 3.85, "symmetry_number": 1}, "SiH4": {"spin": "singlet", "reacting_bonds": ["Si–H 1.48 Å, order 0.96"], "charges_e": ["Si +0.29"], "dipole_D": 0.0, "symmetry_number": 12}}, "reaction_enthalpy_at_298_K_kJ_mol": {"ωB97M-V": -38.5, "PW6B95-D3(BJ)": -37.8, "PBE0-D3(BJ)": -30.9, "r²SCAN-D4": -24.8, "range": "13.7 kJ/mol, 42% of their mean size", "signs": "agree"}, "of_which_zero_point_kJ_mol": 0.5, "reaction_entropy_at_298_K_J_mol_K": -18.5, "ωB97M-V_reaction_free_energy_at_1_bar_kJ_mol": {"100 °C": -31.3, "200 °C": -29.0, "300 °C": -26.5, "400 °C": -24.0}, "paths": [{"whole_spin": "singlet", "tries": 232, "path": "The lowest found. A lower one may exist.", "stages": [{"saddle_between": "the reactants' complex and the products' complex, by descents in DFT", "imaginary_mode_cm-1": "222i", "enthalpy_over_the_free_reactants_at_298_K_kJ_mol": {"ωB97M-V": 185.0, "PW6B95-D3(BJ)": 165.6, "PBE0-D3(BJ)": 160.7, "r²SCAN-D4": 169.5, "range": "24.3 kJ/mol, 14% of their mean size", "signs": "agree"}, "of_which_zero_point_kJ_mol": -0.2, "entropy_at_298_K_J_mol_K": -157.2, "parting": ["W–H 1.73 Å, order 0.55", "Si–Si 2.72 Å, order 0.59"], "forming": ["W–Si 2.72 Å, order 0.64", "Si–H 2.31 Å, order 0.10"], "other_bonds_between_the_two": ["H–Si 1.79 Å, order 0.23"], "charge_on_the_first_reactants_atoms_e": 0.55, "structure_Å": "W 0.00 0.00 0.00; C 0.23 1.40 -1.80; H 0.03 2.47 -1.72; C -0.69 0.39 -2.21; H -1.73 0.56 -2.49; C -0.03 -0.86 -2.15; H -0.48 -1.82 -2.39; C 1.32 -0.62 -1.74; H 2.09 -1.38 -1.63; C 1.49 0.78 -1.52; H 2.40 1.30 -1.25; C 1.11 -0.57 1.91; H 2.04 -0.10 2.22; C -0.21 -0.16 2.30; H -0.45 0.68 2.95; C -1.16 -1.06 1.74; H -2.24 -1.00 1.85; C -0.44 -2.04 0.99; H -0.88 -2.86 0.44; C 0.95 -1.74 1.11; H 1.76 -2.32 0.67; H 0.73 1.45 0.58; H -1.64 0.33 -0.10; Si -0.71 2.43 0.99; H -0.27 2.90 2.34; H -2.06 1.88 1.48; H -1.22 3.35 -0.06; Si 1.76 3.51 0.64; H 2.70 3.64 -0.54; H 2.65 2.82 1.66; H 1.68 4.92 1.17"}]}], "rates": {"°C": [100, 200, 300, 400], "log10_rate_constant_cm3_per_molecule_and_s": {"ωB97M-V": [-40.6, -35.0, -31.4, -28.8], "PW6B95-D3(BJ)": [-37.9, -32.9, -29.6, -27.3], "PBE0-D3(BJ)": [-37.2, -32.3, -29.2, -26.9], "r²SCAN-D4": [-38.4, -33.3, -30.0, -27.6], "range": [3.4, 2.7, 2.2, 1.9]}, "ωB97M-V_log10_chance_per_collision": [-31.1, -25.6, -21.9, -19.4], "ωB97M-V_limited_at_300_°C_by": "a saddle", "ωB97M-V_tunnelling_factor_at_the_highest_saddle": [1.0, 1.0, 1.0, 1.0]}, "doubts": ["Some of these results are doubtful; see the notes after them."], "notes_on_the_results": {"doubts": ["DFT didn't confirm the potential's lowest saddle for a stage of the singlet path, so the one given is from its next, which was up to 39 kJ/mol higher."]}, "run_times": ["search over shapes, conformers and spins, with the learned potential OrbMol-v2, 3 runs (5 to 23 atoms): 13 to 240 s each on 4 vCPUs (AMD EPYC, Intel Xeon).", "ωB97X-D3(BJ) relaxations and vibrations, and single points in four functionals, in PySCF, 2 runs (23 to 26 atoms): 2,770 to 4,725 s each on 8 vCPUs (AMD EPYC, Intel Xeon).", "ωB97X-D3(BJ) relaxations and vibrations, and single points in four functionals, in PySCF, 2 runs (5 to 8 atoms): 24 to 60 s each on 4 vCPUs (AMD EPYC).", "search over shapes, conformers and spins, with the learned potential OrbMol-v2 (26 atoms): 248 s on 16 vCPUs (AMD EPYC).", "search for a reaction's path, with the learned potential OrbMol-v2, 2 runs (31 atoms): 2,140 to 3,494 s each on 16 vCPUs (AMD EPYC).", "ωB97X-D3(BJ) saddle search and vibrations, and single points in four functionals, in PySCF (31 atoms): 31,316 s on 16 vCPUs (AMD EPYC)."]}